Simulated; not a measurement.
{"reaction": "HfCl3I + HI → HfCl2I2 + HCl", "what": "Protolysis in the gas: the I of HI takes the place of Cl on Hf, and that leaves with its H.", "about": "One reaction of two uncharged molecules in the gas. The first is a precursor for atomic layer or chemical vapour deposition, a fragment of one or the product of its earlier exchanges, and the other a co-reactant, etchant, by-product or radical that it may meet. Such reactions run where doses overlap, and are only analogues of those on a surface. The reaction was listed by rule, so the same pair may react faster in another way, and its molecules may never have been made. Each is taken as a monomer, though some, such as BH3 and many of Al's, dimerise. Formulas show which atoms are joined, and no multiple bonds.", "method": {"program": "PySCF 2.15.1, in Gaussian basis sets with density fitting. Elements beyond Kr have scalar-relativistic core potentials, and lighter ones no relativity.", "search": "The learned potential OrbMol-v2 searched each molecule's shapes, conformers and spins. It sought the path from random guesses with the bonds half made, and by drawing the free molecules together, and followed each saddle down on both sides. Isomers of one complex are taken to interconvert freely.", "structures": "The lowest few forms of each molecule and the lowest path's saddles were relaxed in ωB97X-D3(BJ), in def2-TZVP with def2-SVP on C and H. So were that path's intermediates, and the reactants' complex and the deepest one where the potential binds them by over 34 kJ/mol, in one whole spin. That functional also gave the harmonic vibrations (by finite differences), the dipoles, the Mayer bond orders and the Hirshfeld charges, whose free atoms are spherical, spin-restricted Hartree–Fock ones.", "energies": "Single points on those structures in def2-TZVPD, with no counterpoise correction. ωB97M-V is the main method, and each molecule has the spin that is lowest in it. Open shells are unrestricted, and so is a singlet saddle, pair's complex or molecule with a partly filled d shell, where ωB97X-D3(BJ) finds that lower. Those states were tested for stability only in that functional, from which the others start. The d⁰ molecules of Cr, Ru and Os were tested too, unless a doubt says otherwise, but are taken as open shells only where all four functionals prefer that by 8 kJ/mol or more, since exact exchange favours it. Other singlet molecules are restricted and untested. r²SCAN has no exact exchange, and usually puts barriers too low. Spin–orbit coupling is left out, but for the levels of free O, OH and halogen atoms, which are from separate first-order PBE0 runs in our DFT code.", "CCSD(T)": "On restricted Hartree–Fock orbitals with a frozen core, in def2-TZVPP, plus MP2's change on going to def2-QZVPP. It isn't extrapolated to a complete basis. Transition metals' outer s and p shells, and the d shells of Ga to Br and In to I, are correlated in these valence bases with no counterpoise correction, which overbinds their saddles and complexes (by up to 26 kJ/mol, or 39%, in a few tests in MP2).", "thermal_terms": "Ideal gases at 1 bar, of rigid rotors with unscaled harmonic vibrations, each in one conformer. The entropy of modes under about 100 cm⁻¹ is damped by Grimme's formula. All the methods share these terms.", "rates": "Transition-state theory from the free reactants over each saddle, with Eckart's tunnelling. That is in series with their meeting, as hard spheres 5 Å across, and with the products' parting, by detailed balance with such a meeting (or for a single product, with its falling apart at kT/h). They're forward rates, in the limit of high pressure, with any complex in a steady state. An error of 10 kJ/mol changes one eightfold at 300 °C. The shared entropies' error can be tenfold too, and isn't in the spread."}, "known_errors": ["Against measurements on small molecules, ωB97M-V missed three of our five marks. Its reaction enthalpies are off by 7 kJ/mol on average (8%) in 27 cases with no transition metal, which passed, and by 20 (24%) in 14 with one, which missed. Its 16 rates of abstraction are off threefold on average, which passed. Its 12 other rates are off twentyfold, and their changes between like cases by 106%, which missed. The worst are its only two of transition metals: Ti(NMe2)4 with NH3 is ten million times too slow, for no known reason, and Fe(CO)4 with H2, which changes spin, 20,000 times too fast. Its 20 activation energies are off by 7 kJ/mol (42%), which missed. In that order CCSD(T), which lacks that Ti case, is off by 6%, 16%, elevenfold, eightfold and 21%. Four more cases have no calculated rate. Nearly all the rates are of silanes and germanes, and none is of Mo, W, Ru, Rh or Ir, nor of an exchange between centres, a silylation, an addition to an oxo or a transfer of O.", "In 47 random cases with a rate, most of them small, a separate search from other random starts gave one over ten times higher in 1 (2%), by 300,000 times, and over ten times lower in 2.", "DFT refines only the potential's lowest saddle for a stage, unless that fails. "], "molecules": {"HfCl3I": {"spin": "singlet", "reacting_bonds": ["Hf–Cl 2.31 Å, order 1.18"], "charges_e": ["Hf +0.59"], "dipole_D": 0.43, "symmetry_number": 3}, "HI": {"spin": "singlet", "reacting_bonds": ["H–I 1.61 Å, order 0.99"], "dipole_D": 0.51, "symmetry_number": 1}, "HfCl2I2": {"spin": "singlet", "reacting_bonds": ["Hf–I 2.65 Å, order 1.23"], "charges_e": ["Hf +0.52"], "dipole_D": 0.5, "symmetry_number": 2}, "HCl": {"spin": "singlet", "reacting_bonds": ["H–Cl 1.28 Å, order 0.99"], "dipole_D": 1.26, "symmetry_number": 1}}, "reaction_enthalpy_at_298_K_kJ_mol": {"ωB97M-V": 18.7, "PW6B95-D3(BJ)": 13.9, "PBE0-D3(BJ)": 13.0, "r²SCAN-D4": 18.0, "CCSD(T)": 11.7, "range": "7.0 kJ/mol, 46% of their mean size", "signs": "agree"}, "of_which_zero_point_kJ_mol": 2.2, "reaction_entropy_at_298_K_J_mol_K": -2.0, "ωB97M-V_reaction_free_energy_at_1_bar_kJ_mol": {"100 °C": 19.6, "200 °C": 20.2, "300 °C": 20.7, "400 °C": 21.3}, "paths": [{"whole_spin": "singlet", "tries": 192, "path": "The lowest found. A lower one may exist.", "stages": [{"saddle_between": "the reactants' complex and the products' complex, by descents in DFT", "imaginary_mode_cm-1": "456i", "enthalpy_over_the_free_reactants_at_298_K_kJ_mol": {"ωB97M-V": 42.3, "PW6B95-D3(BJ)": 31.6, "PBE0-D3(BJ)": 22.6, "r²SCAN-D4": 23.4, "CCSD(T)": 34.9, "range": "19.7 kJ/mol, 64% of their mean size", "signs": "agree"}, "of_which_zero_point_kJ_mol": -2.7, "entropy_at_298_K_J_mol_K": -140.4, "parting": ["Hf–Cl 2.53 Å, order 0.67", "H–I 1.83 Å, order 0.54"], "forming": ["Hf–I 2.92 Å, order 0.59", "H–Cl 1.61 Å, order 0.38"], "charge_on_the_first_reactants_atoms_e": -0.06, "structure_Å": "Hf 0.00 0.00 0.00; Cl 1.79 1.17 -1.35; Cl -0.57 2.11 0.80; Cl -2.15 -0.78 -0.39; I 1.00 -1.18 2.14; I 0.96 -1.99 -1.92; H 1.75 -0.34 -1.91"}]}], "rates": {"°C": [100, 200, 300, 400], "log10_rate_constant_cm3_per_molecule_and_s": {"ωB97M-V": [-19.6, -18.2, -17.3, -16.6], "PW6B95-D3(BJ)": [-18.1, -17.1, -16.3, -15.8], "PBE0-D3(BJ)": [-16.9, -16.1, -15.5, -15.1], "r²SCAN-D4": [-17.0, -16.2, -15.6, -15.1], "CCSD(T)": [-18.6, -17.4, -16.6, -16.0], "range": [2.7, 2.1, 1.8, 1.5]}, "ωB97M-V_log10_chance_per_collision": [-10.0, -8.6, -7.7, -7.1], "ωB97M-V_limited_at_300_°C_by": "a saddle", "ωB97M-V_tunnelling_factor_at_the_highest_saddle": [1.2, 1.1, 1.1, 1.0]}, "run_times": ["search over shapes, conformers and spins, with the learned potential OrbMol-v2, 4 runs (2 to 5 atoms): 7 to 18 s each on 4 vCPUs (AMD EPYC, Intel Xeon).", "ωB97X-D3(BJ) relaxations and vibrations, and single points in four functionals, in PySCF, 2 runs (5 atoms): 230 to 257 s each on 8 vCPUs (AMD EPYC).", "ωB97X-D3(BJ) relaxations and vibrations, and single points in four functionals, in PySCF, 2 runs (2 atoms): 8 to 11 s each on 4 vCPUs (AMD EPYC).", "search for a reaction's path, with the learned potential OrbMol-v2, 2 runs (7 atoms): 155 to 309 s each on 16 vCPUs (AMD EPYC).", "ωB97X-D3(BJ) saddle search and vibrations, and single points in four functionals, in PySCF (7 atoms): 2,107 s on 8 vCPUs (AMD EPYC).", "CCSD(T) in a triple-zeta basis, and MP2 in that and a quadruple-zeta one, in PySCF, 2 runs (5 to 7 atoms): 844 to 1,968 s each on 16 vCPUs (AMD EPYC).", "CCSD(T) in a triple-zeta basis, and MP2 in that and a quadruple-zeta one, in PySCF (5 atoms): 703 s on 8 vCPUs (AMD EPYC).", "CCSD(T) in a triple-zeta basis, and MP2 in that and a quadruple-zeta one, in PySCF, 2 runs (2 atoms): 4 to 5 s each on 4 vCPUs (AMD EPYC)."]}